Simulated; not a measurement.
{"subject": "Diffusion of H as an interstitial along the Σ5 (210)[001] symmetric tilt boundary of RuAl (CsCl type)", "series": ["Interstitials diffusing along the Σ5 (210)[001] symmetric tilt boundary of RuAl (CsCl type), in which the moving element changes", "Diffusion of H as an interstitial along grain boundaries of RuAl (CsCl type), in which the boundary changes"], "method": "Plane-wave PAW r²SCAN, at a cutoff of 510 eV, with no spin–orbit coupling, zero-point energy, tunnelling or entropy. The periodic cell has 204 sites and one defect, 8.9 Å from its images. Its size is fixed, as are the atoms at its second boundary, 11.6 Å away. The perfect crystal's cell has 128 sites, and meshes that are about as dense. A learned potential proposed the defect's forms and the hops between them, some of several atoms at once, within about 4.5 Å of the boundary. An optimiser of ours then relaxed on r²SCAN's forces the forms that might be lowest, and the forms and saddles of the lowest routes, aiming at 0.03 eV/Å, on 3 k-points and with a Gaussian smearing of 0.25 eV. Those runs had no spin. Hops in which atoms pass from site to site in a ring round the cell, or that take an antisite about half its width from the rest of the defect, were left out. Each relaxed hop was traced from end to end, in steps that move no atom by more than about 0.7 Å, so a short one may have no points but its ends and its top. No frequencies were calculated. Each energy is a single point on 20 k-points, with a search for lower electronic states, extrapolated from a smearing of 0.15 eV. There the program solves a few k-points and interpolates to the rest, and the search's trials take a coarser mesh. The other methods are such single points on r²SCAN's deciding structures, on 20 k-points, scaled to their own volume of RuAl: PBEsol (480 eV, lengths × 0.9975) and RPBE (480 eV, lengths × 1.0131). Lengths, charges and moments are r²SCAN's. A route is a chain of hops that carries H on without end, at least partly along the named direction, and its migration barrier is its highest point over that defect's lowest form. Each migration barrier counts from the lowest state in its own cell, so where the boundary binds the mover it can have a higher one than the crystal and still carry more.", "known_errors": "In random cases without a gap, a second search, twice as hard and on another potential, changed the easiest direction's value by 0.03 eV on average (2% of the mean value), and by over 0.1 eV in 4 of 32, and the other direction's by 0.02 eV on average (1% of the mean value), and by over 0.1 eV in 3 of 32. In tests, mostly of metals' grain boundaries, a new search in a cell of about twice the area changed the easiest direction's value by 0.15 eV on average (8% of the mean value), and by over 0.1 eV in 7 of 12, and the other direction's by 0.13 eV on average (6% of the mean value), and by over 0.1 eV in 3 of 11. One ordered boundary or interface at 0 K isn't a real one, which is more disordered and has many routes.", "lab_check": "Too few measurements could be compared to pass or fail our migration barriers in conducting compounds. The mean error of r²SCAN was 1.56 eV for 3 loosely measured activation energies of guests in films of TiN (205% of their size, with all of ours too high). Such measurements disagree widely, and a film may have open gaps between its grains.", "clean_boundary": {"method": "r²SCAN", "crystal": "CsCl type", "sigma": 5, "disorientation_deg": 36.87, "energy_J_m2": 1.198, "excess_volume_A": 0.22, "work_of_separation_J_m2": 3.83, "roomiest_hole_radius_A": 2.08, "roomiest_hole_radius_in_the_bulk_A": 1.67, "repeat_in_coincidence_cells": 2, "found_by": "A search of 1,671 trials on interatomic potentials, ranked by the learned PET-MAD, varied the grains' slide, the boundary's number of atoms and its repeat, at the crystal's composition. r²SCAN relaxed the lowest candidates, and this is the lowest of those that ended soundly, or the simplest that ties with it."}, "in_the_perfect_crystal": [{"defect": "H as an interstitial", "searched": {"PET-MAD": {"starts": 19, "forms": 1, "paths": 26}, "r²SCAN": {"forms": 1, "paths": 1, "further_tops_looked_at": 5}}, "forms": [{"form": "A", "H": {"neighbours_A": {"Ru": [1.67, 1.67], "Al": [1.84, 1.84]}, "next_atom_beyond_those_A": 2.61, "Voronoi_volume_A3": 7.5, "Bader_charge_e": -0.55}, "over_the_lowest_form_eV": {"r²SCAN": 0.0}}], "main_hops": [{"hop": 1, "between_forms": ["A", "A"], "atoms_that_move_A": [["H", 2.98]], "H_at_the_top": {"neighbours_A": {"Ru": [1.68, 2.09, 2.1], "Al": [1.77, 1.77]}, "next_atom_beyond_those_A": 2.53, "Voronoi_volume_A3": 7.5, "Bader_charge_e": -0.6}, "top_over_its_two_ends_eV": {"r²SCAN": [0.2, 0.2]}, "top_over_the_lowest_form_eV": {"r²SCAN": 0.2}}], "lowest_route_in_any_direction": {"hops_in_a_repeat": 1, "repeat_A": 2.98, "highest_hop": 1, "migration_barrier_eV": {"r²SCAN": 0.2, "PBEsol": 0.19, "RPBE": 0.19}}}], "at_the_boundary": [{"defect": "H as an interstitial", "searched": {"PET-MAD": {"starts": 224, "forms": 99, "paths": 791}, "r²SCAN": {"forms": 12, "paths": 9, "further_tops_looked_at": 24}}, "forms": [{"form": "A", "H": {"height_A": 0.82, "neighbours_A": {"Ru": [1.87, 1.88, 1.88, 1.94]}, "next_atom_beyond_those_A": 2.49, "Voronoi_volume_A3": 9.0}, "over_the_lowest_form_eV": {"r²SCAN": 0.0}}, {"form": "B", "H": {"height_A": 0.01, "neighbours_A": {"Ru": [1.81, 1.83, 1.83]}, "next_atom_beyond_those_A": 2.25, "Voronoi_volume_A3": 9.4}, "over_the_lowest_form_eV": {"r²SCAN": 0.04}}, {"form": "C", "H": {"height_A": 0.24, "neighbours_A": {"Ru": [1.8, 1.8, 1.84], "Al": [2.03]}, "next_atom_beyond_those_A": 2.31, "Voronoi_volume_A3": 8.7}, "over_the_lowest_form_eV": {"r²SCAN": 0.04}}, {"form": "D", "H": {"height_A": 4.43, "neighbours_A": {"Ru": [1.67, 1.67], "Al": [1.84, 1.85]}, "next_atom_beyond_those_A": 2.61, "Voronoi_volume_A3": 7.5}, "over_the_lowest_form_eV": {"r²SCAN": 0.4}}, {"form": "E", "H": {"height_A": 4.71, "neighbours_A": {"Ru": [1.67, 1.67], "Al": [1.82, 1.82]}, "next_atom_beyond_those_A": 2.67, "Voronoi_volume_A3": 7.5}, "over_the_lowest_form_eV": {"r²SCAN": 0.44}}, {"form": "F", "H": {"height_A": 4.87, "neighbours_A": {"Ru": [1.66, 1.67], "Al": [1.84, 1.84]}, "next_atom_beyond_those_A": 2.56, "Voronoi_volume_A3": 7.5}, "over_the_lowest_form_eV": {"r²SCAN": 0.45}}, {"form": "G", "H": {"height_A": 4.47, "neighbours_A": {"Ru": [1.65, 1.67], "Al": [1.84, 1.84]}, "next_atom_beyond_those_A": 2.68, "Voronoi_volume_A3": 7.6}, "over_the_lowest_form_eV": {"r²SCAN": 0.46}}, {"form": "H", "H": {"height_A": 4.81, "neighbours_A": {"Ru": [1.66, 1.67], "Al": [1.83, 1.83]}, "next_atom_beyond_those_A": 2.61, "Voronoi_volume_A3": 7.5}, "over_the_lowest_form_eV": {"r²SCAN": 0.47}}, {"form": "I", "H": {"height_A": 4.48, "neighbours_A": {"Ru": [1.66, 1.66], "Al": [1.85, 1.85]}, "next_atom_beyond_those_A": 2.66, "Voronoi_volume_A3": 7.7}, "over_the_lowest_form_eV": {"r²SCAN": 0.48}}], "main_hops": [{"hop": 1, "between_forms": ["A", "C"], "atoms_that_move_A": [["H", 1.77]], "H_at_the_top": {"height_A": 0.68, "neighbours_A": {"Ru": [1.7, 1.74], "Al": [1.91]}, "next_atom_beyond_those_A": 2.4, "Voronoi_volume_A3": 9.2}, "top_over_its_two_ends_eV": {"r²SCAN": [0.28, 0.24]}, "top_over_the_lowest_form_eV": {"r²SCAN": 0.28}}, {"hop": 2, "between_forms": ["H", "G"], "atoms_that_move_A": [["H", 1.15]], "H_at_the_top": {"height_A": 4.53, "neighbours_A": {"Ru": [1.65, 2.09, 2.1], "Al": [1.77, 1.77]}, "next_atom_beyond_those_A": 2.69, "Voronoi_volume_A3": 7.6}, "top_over_its_two_ends_eV": {"r²SCAN": [0.18, 0.19]}, "top_over_the_lowest_form_eV": {"r²SCAN": 0.65}}, {"hop": 3, "between_forms": ["E", "G"], "atoms_that_move_A": [["H", 2.33]], "H_at_the_top": {"height_A": 5.02, "neighbours_A": {"Ru": [1.68, 2.09, 2.1], "Al": [1.76, 1.76]}, "next_atom_beyond_those_A": 2.54, "Voronoi_volume_A3": 7.5}, "top_over_its_two_ends_eV": {"r²SCAN": [0.21, 0.19]}, "top_over_the_lowest_form_eV": {"r²SCAN": 0.65}}, {"hop": 4, "between_forms": ["I", "F"], "atoms_that_move_A": [["H", 1.25]], "H_at_the_top": {"height_A": 4.53, "neighbours_A": {"Ru": [1.66, 2.09, 2.14], "Al": [1.76, 1.76]}, "next_atom_beyond_those_A": 2.62, "Voronoi_volume_A3": 7.6}, "top_over_its_two_ends_eV": {"r²SCAN": [0.2, 0.23]}, "top_over_the_lowest_form_eV": {"r²SCAN": 0.68}}, {"hop": 5, "between_forms": ["F", "D"], "atoms_that_move_A": [["H", 2.68]], "H_at_the_top": {"height_A": 5.24, "neighbours_A": {"Ru": [1.65, 2.13, 2.14], "Al": [1.74, 1.75]}, "next_atom_beyond_those_A": 2.62, "Voronoi_volume_A3": 7.5}, "top_over_its_two_ends_eV": {"r²SCAN": [0.25, 0.3]}, "top_over_the_lowest_form_eV": {"r²SCAN": 0.7}}], "lowest_route_along_[001]": {"hops_in_a_repeat": 2, "repeat_A": {"[001]": 2.98, "[1-20]": 0.0}, "highest_hop": 1, "migration_barrier_eV": {"r²SCAN": 0.28, "PBEsol": 0.32, "RPBE": 0.26}}, "lowest_route_along_[1-20]": {"hops_in_a_repeat": 8, "repeat_A": {"[001]": 2.98, "[1-20]": 13.34}, "highest_hop": 5, "migration_barrier_eV": {"r²SCAN": 0.7, "PBEsol": 0.76, "RPBE": 0.69}}}], "result": {"in the perfect crystal": {"migration_barrier_eV": {"r²SCAN": 0.2, "PBEsol": 0.19, "RPBE": 0.19}}, "along [001]": {"migration_barrier_eV": {"r²SCAN": 0.28, "PBEsol": 0.32, "RPBE": 0.26}}, "along [1-20]": {"migration_barrier_eV": {"r²SCAN": 0.7, "PBEsol": 0.76, "RPBE": 0.69}}, "segregation_energy_eV_negative_if_bound": {"r²SCAN": -0.41, "PBEsol": -0.46, "RPBE": -0.4}, "easiest_top_over_the_lowest_state_in_the_perfect_crystal_eV": {"r²SCAN": -0.13, "PBEsol": -0.14, "RPBE": -0.13}, "easiest_direction_less_the_perfect_crystal_eV": {"r²SCAN": 0.08, "PBEsol": 0.13, "RPBE": 0.07}, "agreement": "The methods agree on the sign. In r²SCAN, PBEsol and RPBE the migration barrier is higher along the boundary. They span 0.06 eV, or 46% of the largest.", "with_the_segregation_energy_counted": {"about": "That difference plus the segregation energy is the change in the activation energy of the flux that this defect carries, while it's dilute and in equilibrium with the perfect crystal. A strongly bound one soon fills its sites, and then gains less. Another defect may carry more.", "easiest_direction_less_the_perfect_crystal_eV": {"r²SCAN": -0.32, "PBEsol": -0.33, "RPBE": -0.33}, "agreement": "The methods agree on the sign. In r²SCAN, PBEsol and RPBE that flux has a lower activation energy along the boundary. They span 0.01 eV, or 3% of the largest."}, "log10_rates": {"about": "The common logarithm of (kT/h) exp(−E/kT), per second, with that migration barrier as E. The prefactor is assumed, and entropies and correlation are left out, so it may be off by a few powers of ten. It's for a defect that is already there.", "at_100_C": {"easiest direction": {"r²SCAN": 9.1, "PBEsol": 8.6, "RPBE": 9.4, "spread": 0.8}, "perfect crystal": {"r²SCAN": 10.2, "PBEsol": 10.3, "RPBE": 10.3, "spread": 0.1}}, "at_400_C": {"easiest direction": {"r²SCAN": 11.1, "PBEsol": 10.8, "RPBE": 11.2, "spread": 0.4}, "perfect crystal": {"r²SCAN": 11.6, "PBEsol": 11.7, "RPBE": 11.7, "spread": 0.1}}}}, "structures": {"of": "H as an interstitial, at the boundary, relaxed in r²SCAN", "cell_A": [[8.9491, 0.0, 0.0], [0.0, 13.3405, 0.0], [0.0, 0.0, 23.1187]], "boundary_at_z_A": 11.56, "symbols": "Ru Al Al Ru Al Al Ru Al Ru Ru Al Ru Ru Al Al Ru Al Al Ru Al Ru Ru Al Ru Ru Al Al Ru Al Al Ru Al Ru Ru Al Ru Ru Al Al Ru Ru Al Al Ru Ru Al Al Ru Ru Al Al Ru Ru Al Al Ru Ru Al Al Ru Ru Al Ru Ru Al Al Ru Al Al Ru Ru Al Al Ru Ru Al Al Ru Ru Al Al Ru Ru Al Al Ru Ru Al Al Ru Ru Al Ru Al Al Ru Ru Al Al Ru Ru Al Al Ru Ru Al Al Ru Ru Al Al Ru Ru Al Al Ru Ru Al Ru Ru Al Al Ru Al Al Ru Ru Al Al Ru Ru Al Al Ru Ru Al Al Ru Ru Al Al Ru Ru Al Al Ru Ru Al Ru Al Al Ru Ru Al Al Ru Ru Al Al Ru Ru Al Al Ru Ru Al Al Ru Ru Al Al Ru Ru Al Ru Ru Al Al Ru Al Al Ru Ru Al Al Ru Ru Al Al Ru Ru Al Al Ru Ru Al Al Ru Ru Al Al Ru Ru Al H", "lowest_form_A": [[0.0, 10.87, 0.19], [1.49, 8.79, 0.24], [1.49, 2.02, 0.32], [0.0, 4.01, 0.53], [1.49, 5.8, 1.63], [1.49, 12.46, 1.63], [0.0, 7.88, 1.98], [1.49, 3.63, 21.25], [0.0, 8.16, 21.51], [0.0, 1.5, 21.61], [1.49, 12.79, 22.15], [1.49, 6.19, 22.34], [2.98, 10.87, 0.19], [4.47, 8.79, 0.24], [4.47, 2.02, 0.32], [2.98, 4.01, 0.53], [4.47, 5.8, 1.63], [4.47, 12.46, 1.63], [2.98, 7.88, 1.98], [4.47, 3.63, 21.25], [2.98, 8.16, 21.51], [2.98, 1.5, 21.61], [4.47, 12.79, 22.15], [4.47, 6.19, 22.34], [5.97, 10.87, 0.19], [7.46, 8.79, 0.24], [7.46, 2.02, 0.32], [5.97, 4.01, 0.53], [7.46, 5.8, 1.63], [7.46, 12.46, 1.63], [5.97, 7.88, 1.98], [7.46, 3.63, 21.25], [5.97, 8.16, 21.51], [5.97, 1.5, 21.61], [7.46, 12.79, 22.15], [7.46, 6.19, 22.34], [0.0, 1.17, 2.05], [1.49, 3.22, 2.71], [1.49, 9.86, 2.74], [0.0, 11.8, 3.46], [0.0, 5.17, 3.47], [1.49, 7.2, 4.06], [1.49, 0.49, 4.09], [0.0, 2.49, 4.7], [0.0, 9.17, 4.72], [1.49, 4.46, 5.45], [1.49, 11.11, 5.52], [0.0, 6.51, 6.05], [0.0, 13.13, 6.08], [1.49, 1.82, 6.7], [1.48, 8.49, 6.71], [0.0, 3.79, 7.44], [0.0, 10.4, 7.54], [1.48, 5.82, 7.97], [1.49, 12.48, 8.04], [0.0, 1.16, 8.72], [0.0, 7.78, 8.83], [1.48, 3.08, 9.46], [1.52, 9.73, 9.65], [0.0, 5.18, 9.96], [0.0, 11.83, 10.05], [1.49, 0.54, 10.59], [1.62, 7.11, 10.83], [0.0, 2.47, 11.75], [1.5, 4.54, 11.8], [1.5, 11.32, 11.88], [-0.0, 9.34, 12.12], [1.5, 7.55, 13.21], [1.49, 0.88, 13.19], [0.0, 5.46, 13.54], [0.0, 12.17, 13.61], [1.5, 10.13, 14.28], [1.49, 3.48, 14.3], [0.0, 1.54, 15.02], [0.0, 8.18, 15.04], [1.49, 6.14, 15.62], [1.49, 12.85, 15.66], [0.0, 10.85, 16.27], [0.0, 4.17, 16.28], [1.49, 8.88, 17.02], [1.49, 2.23, 17.08], [0.0, 6.84, 17.62], [0.0, 0.21, 17.64], [1.49, 11.52, 18.26], [1.49, 4.84, 18.26], [0.0, 9.54, 19.0], [0.0, 2.94, 19.11], [1.49, 7.52, 19.53], [1.49, 0.86, 19.6], [0.0, 12.17, 20.29], [0.0, 5.55, 20.36], [1.49, 10.26, 21.02], [2.98, 1.17, 2.05], [4.47, 3.22, 2.71], [4.47, 9.86, 2.74], [2.98, 11.8, 3.46], [2.98, 5.17, 3.46], [4.47, 7.2, 4.06], [4.47, 0.49, 4.09], [2.98, 2.49, 4.7], [2.98, 9.17, 4.72], [4.47, 4.46, 5.45], [4.47, 11.11, 5.51], [2.98, 6.5, 6.05], [2.98, 13.13, 6.08], [4.47, 1.82, 6.7], [4.47, 8.49, 6.69], [2.98, 3.79, 7.43], [2.99, 10.4, 7.54], [4.47, 5.81, 7.95], [4.47, 12.48, 8.03], [2.98, 1.16, 8.72], [3.0, 7.78, 8.8], [4.47, 3.06, 9.45], [4.47, 9.71, 9.69], [3.0, 5.15, 9.93], [2.99, 11.84, 10.05], [4.47, 0.55, 10.59], [4.47, 7.13, 10.78], [2.98, 2.46, 11.75], [4.47, 4.53, 11.8], [4.47, 11.34, 11.88], [3.0, 9.35, 12.1], [4.47, 7.54, 13.19], [4.47, 0.88, 13.19], [2.98, 5.46, 13.54], [2.98, 12.18, 13.62], [4.47, 10.13, 14.28], [4.47, 3.48, 14.3], [2.98, 1.54, 15.02], [2.99, 8.18, 15.04], [4.47, 6.14, 15.62], [4.47, 12.85, 15.66], [2.98, 10.85, 16.27], [2.98, 4.17, 16.28], [4.47, 8.88, 17.02], [4.47, 2.23, 17.08], [2.98, 6.83, 17.61], [2.98, 0.21, 17.64], [4.47, 11.52, 18.26], [4.47, 4.84, 18.26], [2.98, 9.54, 19.0], [2.98, 2.94, 19.11], [4.47, 7.52, 19.53], [4.47, 0.86, 19.6], [2.98, 12.17, 20.29], [2.98, 5.55, 20.36], [4.47, 10.26, 21.02], [5.97, 1.17, 2.05], [7.46, 3.22, 2.71], [7.46, 9.86, 2.74], [5.97, 11.8, 3.46], [5.97, 5.17, 3.46], [7.46, 7.2, 4.06], [7.46, 0.49, 4.09], [5.97, 2.49, 4.7], [5.97, 9.17, 4.72], [7.46, 4.46, 5.45], [7.46, 11.11, 5.52], [5.97, 6.5, 6.05], [5.97, 13.13, 6.08], [7.46, 1.82, 6.7], [7.46, 8.49, 6.71], [5.97, 3.79, 7.43], [5.96, 10.4, 7.54], [7.47, 5.82, 7.97], [7.46, 12.48, 8.04], [5.97, 1.16, 8.72], [5.95, 7.78, 8.8], [7.47, 3.08, 9.46], [7.43, 9.73, 9.65], [5.95, 5.15, 9.93], [5.96, 11.84, 10.05], [7.46, 0.54, 10.59], [7.33, 7.11, 10.83], [5.97, 2.46, 11.75], [7.45, 4.54, 11.8], [7.45, 11.32, 11.88], [5.95, 9.35, 12.1], [7.45, 7.55, 13.21], [7.46, 0.88, 13.19], [5.97, 5.46, 13.54], [5.97, 12.18, 13.62], [7.45, 10.13, 14.28], [7.46, 3.48, 14.3], [5.97, 1.54, 15.02], [5.96, 8.18, 15.04], [7.46, 6.14, 15.62], [7.46, 12.85, 15.66], [5.97, 10.85, 16.27], [5.97, 4.17, 16.28], [7.46, 8.88, 17.02], [7.46, 2.23, 17.08], [5.97, 6.83, 17.61], [5.97, 0.21, 17.64], [7.46, 11.52, 18.26], [7.46, 4.84, 18.26], [5.97, 9.54, 19.0], [5.97, 2.94, 19.11], [7.46, 7.52, 19.53], [7.46, 0.86, 19.6], [5.97, 12.17, 20.29], [5.97, 5.55, 20.36], [7.46, 10.26, 21.02], [-0.0, 8.08, 10.74]], "top_of_the_easiest_route_A": [[0.0, 10.87, 0.19], [1.49, 8.79, 0.24], [1.49, 2.02, 0.32], [0.0, 4.01, 0.53], [1.49, 5.8, 1.63], [1.49, 12.46, 1.63], [0.0, 7.88, 1.98], [1.49, 3.63, 21.25], [0.0, 8.16, 21.51], [0.0, 1.5, 21.61], [1.49, 12.79, 22.15], [1.49, 6.19, 22.34], [2.98, 10.87, 0.19], [4.47, 8.79, 0.24], [4.47, 2.02, 0.32], [2.98, 4.01, 0.53], [4.47, 5.8, 1.63], [4.47, 12.46, 1.63], [2.98, 7.88, 1.98], [4.47, 3.63, 21.25], [2.98, 8.16, 21.51], [2.98, 1.5, 21.61], [4.47, 12.79, 22.15], [4.47, 6.19, 22.34], [5.97, 10.87, 0.19], [7.46, 8.79, 0.24], [7.46, 2.02, 0.32], [5.97, 4.01, 0.53], [7.46, 5.8, 1.63], [7.46, 12.46, 1.63], [5.97, 7.88, 1.98], [7.46, 3.63, 21.25], [5.97, 8.16, 21.51], [5.97, 1.5, 21.61], [7.46, 12.79, 22.15], [7.46, 6.19, 22.34], [0.0, 1.17, 2.05], [1.49, 3.22, 2.71], [1.49, 9.86, 2.74], [0.0, 11.8, 3.46], [0.0, 5.17, 3.47], [1.49, 7.2, 4.06], [1.49, 0.49, 4.09], [0.0, 2.49, 4.7], [0.0, 9.17, 4.72], [1.49, 4.46, 5.45], [1.49, 11.11, 5.51], [0.0, 6.51, 6.05], [0.0, 13.13, 6.07], [1.49, 1.82, 6.7], [1.5, 8.5, 6.72], [0.0, 3.8, 7.44], [-0.01, 10.41, 7.52], [1.5, 5.82, 7.97], [1.49, 12.47, 8.03], [0.0, 1.16, 8.72], [0.01, 7.77, 8.83], [1.49, 3.07, 9.45], [1.53, 9.81, 9.5], [0.0, 5.15, 9.95], [-0.0, 11.84, 10.06], [1.49, 0.54, 10.59], [1.52, 7.05, 10.85], [-0.0, 2.46, 11.75], [1.5, 4.51, 11.8], [1.5, 11.32, 11.88], [-0.02, 9.36, 12.14], [1.49, 7.54, 13.22], [1.49, 0.88, 13.19], [0.0, 5.45, 13.54], [-0.0, 12.16, 13.61], [1.49, 10.12, 14.28], [1.49, 3.48, 14.3], [-0.0, 1.54, 15.02], [-0.01, 8.18, 15.04], [1.49, 6.14, 15.62], [1.49, 12.84, 15.66], [-0.0, 10.85, 16.27], [-0.0, 4.17, 16.28], [1.49, 8.88, 17.02], [1.49, 2.23, 17.08], [-0.0, 6.83, 17.62], [-0.0, 0.21, 17.64], [1.49, 11.52, 18.26], [1.49, 4.84, 18.26], [-0.0, 9.54, 19.0], [-0.0, 2.94, 19.11], [1.49, 7.52, 19.53], [1.49, 0.86, 19.6], [0.0, 12.17, 20.29], [0.0, 5.55, 20.36], [1.49, 10.26, 21.02], [2.98, 1.17, 2.05], [4.48, 3.22, 2.71], [4.48, 9.86, 2.74], [2.98, 11.8, 3.46], [2.98, 5.17, 3.47], [4.48, 7.2, 4.06], [4.48, 0.5, 4.09], [2.98, 2.49, 4.7], [2.99, 9.17, 4.72], [4.48, 4.46, 5.45], [4.49, 11.12, 5.5], [2.98, 6.51, 6.05], [2.99, 13.14, 6.07], [4.48, 1.82, 6.7], [4.47, 8.49, 6.71], [2.98, 3.79, 7.43], [3.01, 10.42, 7.5], [4.48, 5.82, 7.96], [4.48, 12.48, 8.03], [2.98, 1.16, 8.72], [2.98, 7.78, 8.83], [4.48, 3.07, 9.45], [4.47, 9.71, 9.68], [3.0, 5.15, 9.94], [2.99, 11.85, 10.05], [4.48, 0.55, 10.59], [4.48, 7.12, 10.8], [2.99, 2.46, 11.74], [4.48, 4.53, 11.8], [4.48, 11.32, 11.89], [2.99, 9.34, 12.1], [4.47, 7.54, 13.19], [4.47, 0.88, 13.19], [2.98, 5.45, 13.54], [2.98, 12.17, 13.61], [4.47, 10.12, 14.28], [4.47, 3.48, 14.3], [2.98, 1.54, 15.02], [2.98, 8.17, 15.04], [4.47, 6.13, 15.62], [4.47, 12.85, 15.66], [2.98, 10.85, 16.27], [2.98, 4.17, 16.28], [4.47, 8.88, 17.02], [4.47, 2.23, 17.08], [2.98, 6.83, 17.61], [2.98, 0.21, 17.64], [4.47, 11.52, 18.26], [4.47, 4.84, 18.26], [2.98, 9.54, 19.0], [2.98, 2.94, 19.11], [4.47, 7.52, 19.53], [4.47, 0.86, 19.6], [2.98, 12.17, 20.29], [2.98, 5.55, 20.36], [4.47, 10.26, 21.02], [5.97, 1.17, 2.05], [7.46, 3.22, 2.71], [7.46, 9.86, 2.74], [5.97, 11.8, 3.46], [5.97, 5.17, 3.47], [7.46, 7.2, 4.06], [7.46, 0.49, 4.09], [5.97, 2.49, 4.7], [5.97, 9.16, 4.73], [7.46, 4.46, 5.45], [7.45, 11.11, 5.51], [5.97, 6.51, 6.06], [5.97, 13.14, 6.07], [7.46, 1.82, 6.7], [7.46, 8.49, 6.72], [5.97, 3.8, 7.44], [5.96, 10.4, 7.55], [7.46, 5.83, 7.97], [7.46, 12.48, 8.03], [5.97, 1.16, 8.72], [5.97, 7.79, 8.82], [7.46, 3.07, 9.46], [7.46, 9.72, 9.67], [5.97, 5.17, 9.94], [5.96, 11.84, 10.04], [7.46, 0.55, 10.59], [7.44, 7.12, 10.8], [5.97, 2.46, 11.75], [7.46, 4.53, 11.8], [7.44, 11.34, 11.89], [5.96, 9.33, 12.09], [7.46, 7.54, 13.19], [7.46, 0.88, 13.19], [5.96, 5.46, 13.54], [5.96, 12.17, 13.62], [7.44, 10.13, 14.3], [7.46, 3.48, 14.3], [5.96, 1.54, 15.03], [5.96, 8.17, 15.03], [7.46, 6.14, 15.62], [7.46, 12.84, 15.66], [5.96, 10.85, 16.27], [5.96, 4.17, 16.28], [7.45, 8.88, 17.02], [7.46, 2.23, 17.08], [5.96, 6.83, 17.61], [5.96, 0.21, 17.64], [7.46, 11.52, 18.26], [7.46, 4.84, 18.26], [5.96, 9.54, 19.0], [5.96, 2.94, 19.11], [7.46, 7.52, 19.53], [7.46, 0.86, 19.6], [5.97, 12.17, 20.29], [5.97, 5.55, 20.36], [7.46, 10.26, 21.02], [0.89, 8.66, 10.88]]}, "run_times": ["search for forms and paths on the learned potential PET-MAD (205 atoms): 10,976 s on 16 vCPUs (AMD EPYC).", "r²SCAN relaxations of forms, paths and saddles in the DFT code, 30 runs (205 atoms): 73 to 1,949 s each on 16 vCPUs (AMD EPYC, Intel Xeon).", "search for forms and paths on the learned potential PET-MAD, 12 runs (129 to 205 atoms): 3 to 672 s each on 8 vCPUs (AMD EPYC, Intel Xeon).", "r²SCAN single point, with a search for lower electronic states, in the DFT code, 16 runs (128 to 205 atoms): 307 to 2,649 s each on 16 vCPUs (AMD EPYC, AMD EPYC 9755, Intel Xeon 6975P-C, Intel Xeon Platinum 8259CL).", "PBEsol stresses of the perfect crystal, for its lattice, in the DFT code (2 atoms): 5 s on 16 vCPUs (AMD EPYC).", "PBEsol single point, with a search for lower electronic states, in the DFT code, 7 runs (129 to 205 atoms): 24 to 34 s each on one H100.", "RPBE stresses of the perfect crystal, for its lattice, in the DFT code (2 atoms): 5 s on 16 vCPUs (AMD EPYC).", "RPBE single point, with a search for lower electronic states, in the DFT code, 7 runs (129 to 205 atoms): 21 to 32 s each on one H100.", "PBEsol single point, with a search for lower electronic states, in the DFT code (204 atoms): 539 s on 16 vCPUs (Intel Xeon).", "RPBE single point, with a search for lower electronic states, in the DFT code (204 atoms): 524 s on 16 vCPUs (AMD EPYC).", "r²SCAN relaxations of forms, paths and saddles in the DFT code, 4 runs (129 atoms): 81 to 1,542 s each on 8 vCPUs (AMD EPYC, Intel Xeon).", "r²SCAN single point, with a search for lower electronic states, in the DFT code, 2 runs (129 atoms): 40 to 41 s each on one H100.", "PBEsol single point, with a search for lower electronic states, in the DFT code (128 atoms): 22 s on one H200.", "RPBE single point, with a search for lower electronic states, in the DFT code (128 atoms): 21 s on one H200."]}